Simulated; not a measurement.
{"series": "Local modes of an interstitial O paired with another defect, in crystalline InGaZnO₄, with Ga and Zn ordered in rows", "what_changes": "the partner, with the pair's charge", "about": "These values are gathered from the members' own records, and the series may have further members that aren't given here. A pair of members is compared in the methods that have both. The methods disagree on it if two put it in opposite orders, each by more than any stated margin, and it's otherwise too close to tell if one is within that margin. Signs are counted likewise. A percentage is null where the mean size is within the margin. Agreement between methods doesn't show that they're right.", "quantities": [{"quantity": "the harmonic wavenumber of the highest local vibrational mode of the defect's light atoms and their neighbours, in cm⁻¹", "methods_and_checks": ["Plane-wave PAW DFT in VASP, by finite displacements, in cells of 64 to 224 sites. Each method relaxes the defect itself, on one fixed lattice. A mode counts as local only outside the host's phonon bands, so a defect with none may still vibrate faster than one whose mode lies in a gap between them. Another method's value is for the mode that is highest in r²SCAN, though it may not be that method's own highest. It's r²SCAN's value times their ratio, which may be from a smaller cell or fewer k-points. A small v is a vacancy. For modes of heavier atoms, r²SCAN passed a check against 45 measured lines in semiconductors, with none in an oxide. It found no mode for one. Its harmonic values of the rest were 2.0% off on average and 9% at worst, and its changes between defects in one host were 8% off, with the right sign in 269 of the 270 that were over 3%. HSE06 was about 2% off, and PBEsol and RPBE 3 to 4% too low."], "members": [{"member": "O_i–O_i(-2)", "note": "In r²SCAN it lies 27% above the host's phonon bands. The light atom with the largest share is O (51%), which is nearest to O at 1.50 Å and Ga at 1.91 Å. Its form may be metastable in r²SCAN. It's sensitive to the cell's size.", "r²SCAN": 885.0, "PBEsol": 887.0, "RPBE": 855.0}, {"member": "Mg_Zn–O_i(+2)", "note": "In r²SCAN it lies 24% above the host's phonon bands. The light atom with the largest share is O (58%), which is nearest to O at 1.45 Å and O at 1.50 Å.", "r²SCAN": 868.0, "HSE06": 979.0, "PBEsol": 842.0, "RPBE": 838.0}, {"member": "Al_Ga–O_i(+1)", "note": "In r²SCAN it lies 56% above the host's phonon bands. The light atom with the largest share is O (49%), which is nearest to O at 1.34 Å and In at 2.23 Å. A small gap between its levels may soften it.", "r²SCAN": 1088.0, "HSE06": 1318.0}, {"member": "Al_Ga–O_i(+2)", "note": "In r²SCAN it lies 29% above the host's phonon bands. The light atom with the largest share is O (59%), which is nearest to O at 1.44 Å and O at 1.48 Å.", "r²SCAN": 898.0, "HSE06": 1012.0, "PBEsol": 869.0, "RPBE": 850.0}, {"member": "Al_Ga–O_i(0)", "note": "In r²SCAN it lies 42% above the host's phonon bands. The light atom with the largest share is O (46%), which is nearest to O at 1.45 Å and Al at 1.82 Å.", "r²SCAN": 989.0, "HSE06": 1078.0, "PBEsol": 970.0, "RPBE": 954.0}, {"member": "Al_Zn–O_i(+1)", "note": "In r²SCAN it lies 37% above the host's phonon bands. The light atom with the largest share is O (52%), which is nearest to O at 1.45 Å and Ga at 1.87 Å.", "r²SCAN": 952.0, "HSE06": 1074.0, "PBEsol": 922.0, "RPBE": 910.0}, {"member": "Al_Zn–O_i(-1)", "note": "In r²SCAN it lies 35% above the host's phonon bands. The light atom with the largest share is O (64%), which is nearest to Al at 1.77 Å and Ga at 1.79 Å.", "r²SCAN": 945.0, "HSE06": 942.0, "PBEsol": 916.0, "RPBE": 919.0}, {"member": "Si_Ga–O_i(+1)", "note": "In r²SCAN it lies 45% above the host's phonon bands. The light atom with the largest share is O (47%), which is nearest to O at 1.44 Å and Si at 1.76 Å.", "r²SCAN": 1008.0, "HSE06": 1100.0, "PBEsol": 988.0, "RPBE": 973.0}, {"member": "Si_Ga–O_i(-1)", "note": "In r²SCAN it lies 32% above the host's phonon bands. The light atom with the largest share is O (57%), which is nearest to Si at 1.70 Å and Ga at 1.85 Å.", "r²SCAN": 921.0, "HSE06": 929.0, "PBEsol": 890.0, "RPBE": 909.0}, {"member": "Ga_Zn–O_i(-1)", "note": "In r²SCAN it lies 33% above the host's phonon bands. The light atom with the largest share is O (67%), which is nearest to Ga at 1.80 Å and Ga at 1.82 Å.", "r²SCAN": 925.0, "HSE06": 923.0, "PBEsol": 893.0, "RPBE": 894.0}, {"member": "Sn_Ga–O_i(-1)", "note": "In r²SCAN it lies 22% above the host's phonon bands. The light atom with the largest share is O (47%), which is nearest to Zn at 1.86 Å and Zn at 1.87 Å.", "r²SCAN": 848.0, "PBEsol": 805.0, "RPBE": 793.0}, {"member": "Sn_In–O_i(+1)", "note": "In r²SCAN it lies 43% above the host's phonon bands. The light atom with the largest share is O (45%), which is nearest to O at 1.44 Å and Ga at 1.90 Å. Its form may be metastable in r²SCAN.", "r²SCAN": 999.0, "HSE06": 1089.0, "PBEsol": 980.0, "RPBE": 962.0}, {"member": "Hf_In–O_i(+1)", "note": "In r²SCAN it lies 41% above the host's phonon bands. The light atom with the largest share is O (47%), which is nearest to O at 1.45 Å and Ga at 1.98 Å.", "r²SCAN": 982.0, "HSE06": 1070.0, "PBEsol": 968.0, "RPBE": 945.0}, {"member": "W_In–O_i(+3)", "note": "In r²SCAN it lies 42% above the host's phonon bands. The light atom with the largest share is O (57%), which is nearest to O at 1.43 Å and W at 1.97 Å. The defect's other atoms may have a mode that lies higher, and above the bands.", "r²SCAN": 987.0, "HSE06": 1079.0, "PBEsol": 979.0, "RPBE": 953.0}], "agreement": {"margin": 10.0, "all methods": {"on_each_member's_sign": {"agree": 14, "disagree": 0}, "on_each_pair's_order": {"agree": 66, "disagree": 7, "too_close_to_tell": 16}}, "PBEsol against r²SCAN": {"on_each_member's_sign": {"agree": 13, "disagree": 0}, "on_each_pair's_order": {"agree": 66, "disagree": 1, "too_close_to_tell": 11}, "mean_difference": -22.9, "mean_absolute_difference_as_percent_of_the_mean_size": 2.5, "mean_absolute_difference_in_changes_between_members_as_percent_of_their_mean_size": 21.3}, "RPBE against r²SCAN": {"on_each_member's_sign": {"agree": 13, "disagree": 0}, "on_each_pair's_order": {"agree": 67, "disagree": 0, "too_close_to_tell": 11}, "mean_difference": -34.8, "mean_absolute_difference_as_percent_of_the_mean_size": 3.7, "mean_absolute_difference_in_changes_between_members_as_percent_of_their_mean_size": 18.4}, "HSE06 against r²SCAN": {"on_each_member's_sign": {"agree": 12, "disagree": 0}, "on_each_pair's_order": {"agree": 49, "disagree": 6, "too_close_to_tell": 11}, "mean_difference": 85.9, "mean_absolute_difference_as_percent_of_the_mean_size": 9.0, "mean_absolute_difference_in_changes_between_members_as_percent_of_their_mean_size": 102.6}}}]}